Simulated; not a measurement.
{"material": "P4₃2₁2 Cu₂S(100) on F-43m InSb(110)", "family": "junctions of semiconductors and insulators", "design": {"substrate": "InSb", "film": "Cu2S", "fit": 1}, "method": "One abrupt interface between two stoichiometric slabs in vacuum, at 0 K, with the film strained to the substrate. Indices are on the axes of each space group's standard setting. Each crystal was relaxed beforehand in r²SCAN+rVV10 in VASP. The learned potential PET-MAD ranked its faces and endings, and with D3 chose the arrangement, and but for magnetic metals and some other magnets set the film's thinning and inner displacements and each slab's far face, which DFT holds as they are. r²SCAN+rVV10 in our DFT code (PAW, 480 eV, dipole correction) relaxed up to 6 Å on each side of the interface, and the same atoms of each slab alone, for up to three pairs of endings. The values are those of the pair with the highest work of separation less the cost of its two cuts, which is the potential's. Band edges are those of the unstrained bulk crystals in HSE06, plus any spin–orbit shift, lined up by the atoms' potentials in each slab's middle, and followed to the interface along any field there. The spin–orbit shifts of InSb are HSE06's own, on that build. They're how far the whole zone's edges move, against the mean potential, when the coupling is turned on. The spin–orbit shifts of Cu₂S are from r²SCAN in VASP.", "check_against_measurements": {"summary": "The valence offsets were compared with published measurements on 103 pairs, whatever face was measured, and the conduction offsets on 40, many of them derived from measured gaps. They were 0.91 and 0.93 eV off (root mean square). Half of the valence offsets were within 0.38 eV, but 19 missed by over 1 eV, and the worst by 3.9 eV. Sorted afterwards, those with a face that is said to be made neutral by a partly filled plane, or with a warning of a field, did no better than predicting no change, and those with a gap of over 6 eV were about 1.2 eV off. The work and the dipole are unchecked. About a fifth of the library was added after this comparison: most of its magnets, ordered alloys and semimetals, every crystal of over 24 atoms, and those with Pr, Nd or a noble gas.", "properties": {"valence offset": {"bar": "missed, with a mean error in a change of 0.92 eV, against a bar of 0.35 and 1.76 for predicting no change", "least_change_taken_as_resolved": "0.95 eV"}, "conduction offset": {"bar": "missed, with a mean error in a change of 0.70 eV, against a bar of 0.35 and 1.42 for predicting no change", "least_change_taken_as_resolved": "0.95 eV"}}}, "known_limit": "Our DFT code often warns that a k-mesh, which is shifted off Γ, lacks the crystal's symmetry. For 107 bulk crystals with that warning, the HSE06 gaps were within 0.1 eV of VASP's. Its effect on the slabs is untested.", "warnings": ["Nothing tests how far the two crystals would react in time, or whether this interface could be grown. Other faces, endings or oxygen contents can give very different values."], "caution": "Some of these results are doubtful; see the notes after them.", "substrate": {"formula": "InSb", "space_group": "F-43m", "lattice_lengths_A": [6.528, 6.528, 6.528], "face": "(110)", "cells_in_the_ending": 1, "outer_planes_before_relaxing": "InSb, InSb at 2.3 Å", "on_the_relaxed_bare_face": "each element's outermost atom lies at a depth of 0.0 Å for Sb and 0.8 Å for In", "hse06_gap_eV": 0.06, "r2scan_rvv10_gap_without_spin_orbit_coupling_eV": 0.09, "spin_orbit_coupling_included": true, "bare_ionisation_energy_eV": 4.56, "bare_electron_affinity_eV": 4.5}, "film": {"formula": "Cu2S", "space_group": "P4_32_12", "lattice_lengths_A": [3.968, 3.968, 11.116], "face": "(100)", "cells_in_the_ending": 1, "outer_planes_before_relaxing": "Cu, CuS at 0.7 Å, Cu at 2.0 Å, Cu₂S₂ at 2.6 Å (the cut goes through a plane of Cu₂S₂, and leaves it partly filled, with CuS)", "on_the_relaxed_bare_face": "each element's outermost atom lies at a depth of 0.0 Å for S and 0.5 Å for Cu", "note": "The lattice lengths are the unstrained crystal's, and the bare levels the strained film's.", "hse06_gap_eV": 1.31, "r2scan_rvv10_gap_without_spin_orbit_coupling_eV": 0.51, "spin_orbit_coupling_included": true, "bare_ionisation_energy_eV": 5.72, "bare_electron_affinity_eV": 4.4}, "fit": "2 cells of Cu₂S(100) on 3 of InSb(110), with [010] along [1-1-2], in 90.4 Å² and 204 atoms; the film is strained by +1.7% and +0.7% in the plane and −1.8% along its normal", "values": {"valence_offset_eV": -0.68, "conduction_offset_eV": 0.57, "work_of_separation_J_per_m2": 0.44, "shortest_distance_across_A": 2.56, "interface_dipole_eV": 0.48, "alignment": "straddling (type I), with the lower conduction edge in InSb and the higher valence edge in InSb"}, "standard_errors": {"valence_offset_eV": 0.2, "conduction_offset_eV": 0.2, "interface_dipole_eV": 0.2}, "definitions": {"valence_offset_eV": "The film's valence edge less the substrate's.", "conduction_offset_eV": "The film's conduction edge less the substrate's.", "work_of_separation_J_per_m2": "The energy to part the interface into two relaxed slabs, with the film still strained.", "shortest_distance_across_A": "The shortest distance between an atom of the substrate and one of the film.", "interface_dipole_eV": "How far joining raises the film's levels against the substrate's, from where a common vacuum level puts them.", "standard_errors": "Rough allowances for tied endings, a field in a slab, charge in r²SCAN's bands or a semimetal's gap on the k-mesh. They aren't statistical, and leave out the method's own error."}, "search": ["the learned potential PET-MAD, with D3's dispersion, relaxed 32 placings, and has a work of separation of 0.44 J/m² for this one", "InSb ends, before relaxing and in one cell of its face, in InSb, InSb at 2.3 Å", "Cu₂S ends, before relaxing and in one cell of its face, in Cu, CuS at 0.7 Å, Cu at 2.0 Å, Cu₂S₂ at 2.6 Å (the cut goes through a plane of Cu₂S₂, and leaves it partly filled, with CuS)", "Cu₂S is chiral, and the search may have laid it in either hand"], "other_endings": [], "bonding": "shortest distance across 2.56 Å (Cu–Sb, the film's atom first); contacts within 1.17 times their covalent radii and 0.7 Å of both atoms' shortest: Cu–Sb 4.4 per nm² at 2.56–2.76 Å, S–In 2.2 per nm² at 2.64–2.77 Å, Cu–In 3.3 per nm² at 2.94–3.17 Å", "structure": {"cell_A": [[4.616, 6.528, 0.0], [-9.231, 6.528, 0.0], [0.0, 0.0, 60.48]], "symbols": "In Sb In Sb In Sb In Sb In Sb In Sb In Sb In Sb In Sb In Sb In Sb In Sb In Sb In Sb In Sb In Sb In Sb In Sb In Sb In Sb In Sb In Sb In Sb In Sb In Sb In Sb In Sb In Sb In Sb In Sb Cu Cu S Cu S Cu Cu S Cu Cu S Cu Cu S Cu Cu S Cu Cu S Cu Cu S Cu Cu S Cu Cu S Cu Cu S Cu Cu S Cu Cu S Cu Cu S Cu Cu S Cu Cu S Cu Cu S Cu Cu S Cu Cu S Cu Cu S Cu Cu S Cu Cu S Cu Cu S Cu S Cu Cu Cu Cu S Cu S Cu Cu S Cu Cu S Cu Cu S Cu Cu S Cu Cu S Cu Cu S Cu Cu S Cu Cu S Cu Cu S Cu Cu S Cu Cu S Cu Cu S Cu Cu S Cu Cu S Cu Cu S Cu Cu S Cu Cu S Cu Cu S Cu Cu S Cu Cu S Cu Cu S Cu S Cu Cu", "substrate_atoms": 60, "positions_from_the_learned_potential_A": [[-2.31, 10.26, 7.78], [-4.62, 11.63, 6.97], [-4.61, 6.47, 9.47], [-2.3, 8.11, 9.56], [-2.31, 9.79, 11.84], [-4.62, 11.42, 11.84], [-4.62, 6.53, 14.14], [-2.31, 8.16, 14.14], [-2.31, 9.79, 16.45], [-4.62, 11.42, 16.45], [-4.62, 6.53, 18.76], [-2.31, 8.16, 18.76], [-2.31, 9.79, 21.07], [-4.62, 11.42, 21.07], [-4.62, 6.53, 23.37], [-2.31, 8.16, 23.37], [-2.33, 9.57, 25.87], [-4.57, 11.34, 25.67], [-4.38, 6.84, 27.54], [-2.2, 8.27, 28.44], [2.3, 3.73, 7.78], [0.0, 5.1, 6.97], [-4.61, 13.0, 9.47], [-6.92, 8.11, 9.56], [2.31, 3.26, 11.84], [-0.0, 4.9, 11.84], [0.0, 0.0, 14.14], [-6.92, 8.16, 14.14], [-6.92, 9.79, 16.45], [-0.0, 4.9, 16.45], [0.0, 0.0, 18.76], [-6.92, 8.16, 18.76], [2.31, 3.26, 21.07], [-0.0, 4.9, 21.07], [0.0, 0.0, 23.37], [-6.92, 8.16, 23.37], [2.29, 3.26, 25.69], [0.0, 4.88, 25.63], [-0.04, 0.26, 27.64], [-6.75, 8.2, 28.07], [-2.31, 3.73, 7.78], [-4.62, 5.1, 6.97], [0.01, 6.47, 9.47], [2.31, 8.11, 9.56], [-2.31, 3.26, 11.84], [-4.62, 4.9, 11.84], [0.0, 6.53, 14.14], [-2.31, 1.63, 14.14], [-2.31, 3.26, 16.45], [-4.62, 4.9, 16.45], [0.0, 6.53, 18.76], [2.31, 8.16, 18.76], [-2.31, 3.26, 21.07], [-4.62, 4.9, 21.07], [0.0, 6.53, 23.37], [-2.31, 1.63, 23.37], [-2.37, 3.41, 25.53], [-4.73, 4.86, 25.64], [-0.02, 6.56, 27.86], [-2.38, 1.82, 27.79], [-5.81, 4.62, 52.74], [-3.37, 4.47, 52.33], [-4.28, 6.01, 53.51], [-5.51, 6.9, 51.77], [-2.55, 2.79, 51.26], [-0.16, 9.48, 50.75], [-7.36, 8.25, 50.7], [-7.68, 6.15, 51.36], [1.46, 7.29, 50.52], [-6.15, 5.01, 50.07], [3.14, 6.4, 49.27], [-8.33, 6.39, 49.16], [-3.07, 4.05, 49.3], [-4.12, 6.12, 49.23], [-1.06, 2.03, 48.58], [-5.17, 7.52, 47.78], [-2.62, 3.14, 47.28], [-0.27, 9.64, 47.3], [1.26, 2.06, 47.27], [-7.2, 6.45, 47.28], [1.63, 7.48, 46.67], [-5.65, 5.32, 46.01], [3.18, 6.47, 45.33], [-8.4, 6.49, 45.34], [-2.99, 4.29, 45.32], [-3.78, 6.43, 45.34], [-1.06, 2.12, 44.7], [-5.31, 7.54, 44.03], [-2.62, 3.14, 43.38], [-0.27, 9.64, 43.41], [1.26, 2.06, 43.37], [-7.2, 6.45, 43.38], [1.63, 7.48, 42.77], [-5.65, 5.32, 42.11], [3.18, 6.47, 41.44], [-8.4, 6.49, 41.45], [-2.99, 4.29, 41.42], [-3.78, 6.43, 41.44], [-1.06, 2.12, 40.8], [-5.31, 7.54, 40.14], [-2.62, 3.14, 39.48], [-0.27, 9.64, 39.51], [1.26, 2.06, 39.48], [-7.2, 6.45, 39.48], [1.63, 7.48, 38.87], [-5.65, 5.32, 38.21], [3.18, 6.47, 37.54], [-8.4, 6.49, 37.55], [-2.99, 4.29, 37.52], [-3.78, 6.43, 37.54], [-1.06, 2.12, 36.91], [-5.31, 7.54, 36.24], [-2.62, 3.14, 35.58], [-0.27, 9.64, 35.61], [1.26, 2.06, 35.58], [-7.2, 6.45, 35.58], [1.6, 7.47, 35.06], [-5.29, 5.58, 34.35], [3.22, 6.72, 33.65], [-8.43, 6.35, 33.69], [-2.93, 4.36, 33.75], [-3.43, 6.63, 33.49], [-1.21, 2.31, 32.83], [-5.21, 7.53, 32.47], [-2.45, 3.69, 31.53], [0.24, 9.39, 32.23], [-7.76, 8.4, 32.42], [-7.01, 6.36, 31.85], [1.23, 8.44, 30.12], [3.74, 6.49, 30.13], [-8.0, 7.38, 30.12], [-0.93, 2.3, 30.12], [-3.5, 7.88, 52.74], [-1.06, 7.73, 52.33], [-1.97, 9.28, 53.51], [-3.21, 10.16, 51.77], [-0.25, 6.06, 51.26], [-2.47, 6.22, 50.75], [-5.06, 11.52, 50.7], [-5.37, 9.42, 51.36], [-0.85, 4.03, 50.52], [-3.84, 8.27, 50.07], [0.83, 3.14, 49.27], [-6.02, 9.65, 49.16], [-0.76, 7.32, 49.3], [-1.81, 9.38, 49.23], [1.24, 5.29, 48.58], [-2.86, 10.78, 47.78], [-0.31, 6.4, 47.28], [-2.58, 6.37, 47.3], [3.57, 5.33, 47.27], [-4.89, 9.71, 47.28], [-0.68, 4.22, 46.67], [-3.34, 8.59, 46.01], [0.87, 3.21, 45.33], [-6.09, 9.75, 45.34], [-0.68, 7.55, 45.32], [-1.47, 9.69, 45.34], [1.25, 5.38, 44.7], [-3.0, 10.81, 44.03], [-0.31, 6.4, 43.38], [-2.58, 6.37, 43.41], [3.57, 5.33, 43.37], [-4.89, 9.71, 43.38], [-0.68, 4.22, 42.77], [-3.34, 8.59, 42.11], [0.87, 3.21, 41.44], [-6.09, 9.75, 41.45], [-0.68, 7.55, 41.42], [-1.47, 9.69, 41.44], [1.25, 5.38, 40.8], [-3.0, 10.81, 40.14], [-0.31, 6.4, 39.48], [-2.58, 6.37, 39.51], [3.57, 5.33, 39.48], [-4.89, 9.71, 39.48], [-0.68, 4.22, 38.87], [-3.34, 8.59, 38.21], [0.87, 3.21, 37.54], [-6.09, 9.75, 37.55], [-0.68, 7.55, 37.52], [-1.47, 9.69, 37.54], [1.25, 5.38, 36.91], [-3.0, 10.81, 36.24], [-0.31, 6.4, 35.58], [-2.58, 6.37, 35.61], [3.57, 5.33, 35.58], [-4.89, 9.71, 35.58], [-0.64, 4.1, 35.04], [-3.22, 8.78, 34.26], [1.1, 3.65, 33.69], [-5.71, 9.81, 33.54], [-0.73, 7.72, 33.81], [-1.41, 10.02, 33.58], [1.15, 5.92, 32.92], [-3.24, 10.74, 32.32], [-0.11, 7.19, 31.53], [-1.77, 5.81, 32.03], [3.61, 5.19, 31.96], [-4.97, 9.58, 31.41], [0.29, 3.96, 31.59], [0.4, 4.21, 29.37], [-6.87, 9.81, 30.14], [1.58, 5.89, 30.35]], "relaxed_positions_A": [[-2.31, 10.26, 7.78], [-4.62, 11.63, 6.97], [-4.61, 6.47, 9.47], [-2.3, 8.11, 9.56], [-2.31, 9.79, 11.84], [-4.62, 11.42, 11.84], [-4.62, 6.53, 14.14], [-2.31, 8.16, 14.14], [-2.31, 9.79, 16.45], [-4.62, 11.42, 16.45], [-4.62, 6.53, 18.76], [-2.31, 8.16, 18.76], [-2.31, 9.79, 21.07], [-4.62, 11.42, 21.07], [-4.62, 6.53, 23.37], [-2.31, 8.16, 23.37], [-2.35, 9.55, 25.88], [-4.6, 11.32, 25.66], [-4.4, 6.81, 27.58], [-2.22, 8.28, 28.47], [2.3, 3.73, 7.78], [0.0, 5.1, 6.97], [-4.61, 13.0, 9.47], [-6.92, 8.11, 9.56], [2.31, 3.26, 11.84], [0.0, 4.9, 11.84], [0.0, 0.0, 14.14], [-6.92, 8.16, 14.14], [-6.92, 9.79, 16.45], [0.0, 4.9, 16.45], [0.0, 0.0, 18.76], [-6.92, 8.16, 18.76], [2.31, 3.26, 21.07], [0.0, 4.9, 21.07], [0.0, 0.0, 23.37], [-6.92, 8.16, 23.37], [2.26, 3.25, 25.7], [-0.02, 4.9, 25.64], [-0.08, 0.24, 27.64], [-6.8, 8.17, 28.05], [-2.31, 3.73, 7.78], [-4.62, 5.1, 6.97], [0.01, 6.47, 9.47], [2.31, 8.11, 9.56], [-2.31, 3.26, 11.84], [-4.62, 4.9, 11.84], [0.0, 6.53, 14.14], [-2.31, 1.63, 14.14], [-2.31, 3.26, 16.45], [-4.62, 4.9, 16.45], [0.0, 6.53, 18.76], [2.31, 8.16, 18.76], [-2.31, 3.26, 21.07], [-4.62, 4.9, 21.07], [0.0, 6.53, 23.37], [-2.31, 1.63, 23.37], [-2.39, 3.41, 25.52], [-4.75, 4.85, 25.63], [-0.03, 6.56, 27.91], [-2.4, 1.83, 27.79], [-5.81, 4.64, 52.78], [-3.37, 4.49, 52.37], [-4.27, 6.04, 53.55], [-5.51, 6.92, 51.82], [-2.55, 2.82, 51.3], [-0.16, 9.5, 50.79], [-7.36, 8.28, 50.74], [-7.68, 6.17, 51.4], [1.46, 7.32, 50.56], [-6.14, 5.03, 50.11], [3.14, 6.42, 49.31], [-8.33, 6.41, 49.2], [-3.07, 4.08, 49.34], [-4.12, 6.14, 49.27], [-1.06, 2.05, 48.62], [-5.16, 7.54, 47.82], [-2.61, 3.16, 47.32], [-0.27, 9.66, 47.34], [1.27, 2.09, 47.31], [-7.19, 6.47, 47.32], [1.63, 7.51, 46.71], [-5.65, 5.35, 46.05], [3.18, 6.5, 45.37], [-8.4, 6.51, 45.38], [-2.98, 4.31, 45.36], [-3.78, 6.45, 45.38], [-1.05, 2.14, 44.74], [-5.3, 7.57, 44.07], [-2.61, 3.16, 43.42], [-0.27, 9.66, 43.45], [1.27, 2.09, 43.41], [-7.19, 6.47, 43.42], [1.63, 7.51, 42.81], [-5.65, 5.35, 42.15], [3.18, 6.5, 41.48], [-8.4, 6.51, 41.49], [-2.98, 4.31, 41.46], [-3.78, 6.45, 41.48], [-1.05, 2.14, 40.84], [-5.3, 7.57, 40.18], [-2.61, 3.16, 39.52], [-0.27, 9.66, 39.55], [1.27, 2.09, 39.52], [-7.19, 6.47, 39.52], [1.63, 7.51, 38.91], [-5.65, 5.35, 38.25], [3.18, 6.5, 37.58], [-8.4, 6.51, 37.59], [-2.98, 4.31, 37.56], [-3.78, 6.45, 37.58], [-1.05, 2.14, 36.95], [-5.3, 7.57, 36.28], [-2.61, 3.16, 35.63], [-0.27, 9.66, 35.65], [1.27, 2.09, 35.62], [-7.19, 6.47, 35.62], [1.57, 7.51, 35.04], [-5.27, 5.62, 34.36], [3.23, 6.76, 33.69], [-8.41, 6.38, 33.72], [-2.91, 4.36, 33.77], [-3.39, 6.64, 33.52], [-1.18, 2.3, 32.77], [-5.18, 7.56, 32.51], [-2.45, 3.72, 31.54], [0.25, 9.39, 32.27], [-7.72, 8.44, 32.47], [-6.99, 6.38, 31.88], [1.27, 8.37, 30.17], [3.77, 6.52, 30.16], [-8.01, 7.47, 30.19], [-0.92, 2.35, 30.06], [-3.5, 7.91, 52.78], [-1.06, 7.75, 52.37], [-1.96, 9.3, 53.55], [-3.2, 10.19, 51.82], [-0.24, 6.08, 51.3], [-2.47, 6.24, 50.79], [-5.05, 11.54, 50.74], [-5.37, 9.44, 51.4], [-0.85, 4.05, 50.56], [-3.83, 8.3, 50.11], [0.83, 3.16, 49.31], [-6.02, 9.68, 49.2], [-0.76, 7.34, 49.34], [-1.81, 9.4, 49.27], [1.25, 5.32, 48.62], [-2.86, 10.81, 47.82], [-0.3, 6.43, 47.32], [-2.58, 6.4, 47.34], [3.58, 5.35, 47.31], [-4.88, 9.73, 47.32], [-0.68, 4.24, 46.71], [-3.34, 8.61, 46.05], [0.88, 3.23, 45.37], [-6.09, 9.78, 45.38], [-0.68, 7.58, 45.36], [-1.47, 9.72, 45.38], [1.25, 5.41, 44.74], [-3.0, 10.83, 44.07], [-0.3, 6.43, 43.42], [-2.58, 6.4, 43.45], [3.58, 5.35, 43.41], [-4.88, 9.73, 43.42], [-0.68, 4.24, 42.81], [-3.34, 8.61, 42.15], [0.88, 3.23, 41.48], [-6.09, 9.78, 41.49], [-0.68, 7.58, 41.46], [-1.47, 9.72, 41.48], [1.25, 5.41, 40.84], [-3.0, 10.83, 40.18], [-0.3, 6.43, 39.52], [-2.58, 6.4, 39.55], [3.58, 5.35, 39.52], [-4.88, 9.73, 39.52], [-0.68, 4.24, 38.91], [-3.34, 8.61, 38.25], [0.88, 3.23, 37.58], [-6.09, 9.78, 37.59], [-0.68, 7.58, 37.56], [-1.47, 9.72, 37.58], [1.25, 5.41, 36.95], [-3.0, 10.83, 36.28], [-0.3, 6.43, 35.63], [-2.58, 6.4, 35.65], [3.58, 5.35, 35.62], [-4.88, 9.73, 35.62], [-0.66, 4.14, 35.05], [-3.23, 8.82, 34.24], [1.08, 3.67, 33.71], [-5.69, 9.83, 33.57], [-0.73, 7.73, 33.83], [-1.41, 10.06, 33.63], [1.21, 5.91, 32.92], [-3.25, 10.77, 32.36], [-0.08, 7.19, 31.57], [-1.74, 5.81, 32.03], [3.65, 5.22, 32.01], [-4.97, 9.6, 31.45], [0.31, 3.98, 31.57], [0.39, 4.22, 29.33], [-6.86, 9.81, 30.15], [1.63, 5.82, 30.34]], "largest_force_eV_per_A": 0.024}, "notes_on_the_results": {"warnings": ["Spin–orbit coupling may close or invert InSb's gap, so its edges may be out by a few tenths of an eV.", "Cu₂S's bare levels, and so the dipole, are those of its partly filled plane, and may be far from a real surface's. So may the line-up, where the crystals hardly bond.", "In r²SCAN's narrower gaps the two crystals' bands overlap, so charge that passes between them may make the offsets too small.", "The joined cell has rearranged, moving an atom of Cu in Cu₂S by 1.3 Å, and another search could end elsewhere.", "Alone, the slab of Cu₂S has rearranged, moving an atom of Cu by 1.5 Å, much as in the joined cell. Its bare levels are that slab's, and the work is measured against it.", "The comparison with measurements had no search of the whole zone, and took every spin–orbit shift from r²SCAN, so it doesn't test how the edges of InSb are found here."]}, "run_times": ["structure search with the learned potential PET-MAD and D3 (204 atoms): 643 s on 16 vCPUs (AMD EPYC).", "r²SCAN+rVV10 potentials and edges of a bulk crystal in our DFT code, 2 runs (2 to 12 atoms): 5 to 11 s each on 16 vCPUs (AMD EPYC, Intel Xeon).", "HSE06 band edges of a bulk crystal in our DFT code, 2 runs (2 to 12 atoms): 6 to 13 s each on 16 vCPUs (AMD EPYC).", "r²SCAN+rVV10 relaxation of a slab in our DFT code, 3 runs (60 to 204 atoms): 72 to 817 s each on 16 vCPUs (AMD EPYC, Intel Xeon).", "r²SCAN+rVV10 single point of a slab in our DFT code, 3 runs (60 to 204 atoms): 41 to 604 s each on 16 vCPUs (AMD EPYC).", "HSE06 band edges of InSb, at listed points and over the zone, in our DFT code (2 atoms): 8 s on 16 vCPUs (AMD EPYC).", "HSE06 band edges of InSb over the zone, without and with spin–orbit coupling, each started from r²SCAN, in our DFT code (2 atoms): 74 s on 16 vCPUs (Intel Xeon).", "HSE06 band edges of Cu₂S, at listed points and over the zone, in our DFT code (12 atoms): 15 s on 16 vCPUs (AMD EPYC)."]}